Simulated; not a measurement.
{"film": "amorphous Ga–Zn oxide (Ga:Zn = 1:5)", "defect": "an oxygen vacancy", "series": "Oxygen vacancies in amorphous Ga–Zn oxide (Ga:Zn = 1:5), from site to site", "method": "Plane-wave PAW DFT in our DFT code, at the one k-point (¼, ¼, ¼) and at the film's own fixed lattice. r²SCAN found the structures, with the middle of a smooth cutoff at 330 eV in the searches and then at 540 eV. HSE06, DD-PBE0 and HISS are single points at those structures, at 510 eV. DD-PBE0 has 1/ε∞ = 0.288 of exact exchange, by the film's calculated ε∞, and HISS is a double range-separated hybrid. An even number of electrons was relaxed without spin, and then tested for a lower magnetic state in r²SCAN, but in the hybrids only at saddles with a narrow gap. \"HSE06, relaxed\" is no single point, but has each structure converged again in HSE06. At each charge DFT relaxed starting structures about the site, and for a full shell that stayed there a learned potential proposed more. The lowest form at the site was taken, which needn't be the lowest in the cell. Where hops were searched, it then settled, step by step, into any lower minimum that it reaches with its electrons kept, either over less than 0.2 eV or, if that minimum is no hop away, by a way no higher than its lowest hop. Values are for the settled form unless they say otherwise. A vacancy lies at that O site of the perfect film which is left over when all O are matched to those by the least movement, so it can move while trapped electrons stay on some of the same metals. An ionised one often settles at another site, and its main level then includes that move. Annealing, which wasn't done, would let an ionised one find lower sites and the glass close up further about it, and so raise its levels. A hop moves an O or H by over 1.5 Å to another site, or changes what an H is bonded to. It keeps any trapped electrons at every minimum and saddle on its way, and in r²SCAN has a barrier back of at least 0.15 eV. Its barrier is r²SCAN's highest saddle over the start, with no zero-point energy or correction for images. Where it has several, those within 0.1 eV of that one were tested too, and some lower ones, as where its prefactor is large. Its rate adds the waiting time over any of them that lengthens the wait by a quarter or more in some method. An untested one may still be the slowest. A rate is along that one way, and counts no time in any minimum but the start. A hop's end may fall further. A single hop may be undone, so these aren't the activation energies of diffusion. Climbing-image nudged elastic bands (NEBs) ran towards the likeliest neighbouring minima. A saddle was sought at each hump, and any that converged was relaxed down both sides, until saddles, or NEBs with no hump, joined the two ends, or a few rounds had run. The lowest hops found are given, with each sort of end in turn. Rates are from harmonic transition-state theory with quantum modes and no thermal expansion, times Skodje and Truhlar's tunnelling factor for a parabolic barrier. A prefactor is one saddle's rate divided by exp(−barrier/kT), so it includes the zero-point energy, which the barrier leaves out. Every method's rate has r²SCAN's prefactor, in which any other mode within 15 cm⁻¹ of zero counts as 15. The modes are the whole cell's, at the lower cutoff. Structures and charges are r²SCAN's. In, Ga and Zn count as bonded to O within 2.65, 2.35 and 2.5 Å, and to H within 2.45, 2.2 and 2.25. A bond to O is broken or made if it passes that by 0.15 Å on both sides. Coordinates are in Å from the O, the vacant site, the H or the middle of two H.", "film's_making": "The film is modelled by 7 cubic, periodic and stoichiometric cells of 150 atoms, with no surface and no hydrogen of their own. A learned potential cooled each from a melt, at 30 K/ps from 1,900 to 700 K, at no pressure. Most compositions were cooled more slowly, but those like this one then tend to crystallise. 1 more of this film's cells was dropped for beginning to crystallise. r²SCAN relaxed the cells to zero pressure, though a cube keeps a shear stress of about 1 GPa, and aged them: it put a vacancy (neutral, and +2) or a proton at each O, or a hydride beside each metal atom, relaxed, undid that and relaxed again, and kept any form that was over 0.04 eV lower with no O–O or metal–metal bond. A wider search can still find lower ones. A sputtered or ALD film isn't made so, and its structure may differ.", "known_errors": "At 34 sites r²SCAN's search was repeated with twice the effort and another seed. Of their 50 lowest barriers, 37 stayed within 0.05 eV. The rest moved by a median of 24%, and three several-fold, mostly as the defect began in another form. At the full cutoff and with opposite finite differences, 12 hops' r²SCAN prefactors moved by 0.08 of a decade (root mean square; 20%), but the harmonic approximation itself wasn't tested. Converged again in cells eight times as large, in r²SCAN at the lower cutoff, 61 barriers moved by 0.10 eV (root mean square; 12% of their mean), and most where the defect rearranges the film widely. Nine more had saddles whose filled level lay over r²SCAN's conduction edge or within 0.3 eV of it, and at least four of those ionised. Even with their electrons kept at the defect, the nine fell by 25% on average (17% in HSE06 at those structures), and two by over 75%. At the same structures, 31 r²SCAN barriers differed in VASP by 0.05 eV (root mean square; 6%). Against the RPA at the same structures, 36 barriers of defects with H were on average 12% lower in r²SCAN, and 7 to 8% in HSE06 and DD-PBE0, while HISS's scattered by 12%. For 24 of bare vacancies, the root mean square difference was 5% in HSE06 and DD-PBE0, 10% in r²SCAN and 14% in HISS. ", "lab_check": "We found no measured barrier or rate that is known to be this defect's, so these values are unchecked. Models of films' anneals and transistors' drift that were built on like calculations have missed their tests against measurements.", "cell": {"atoms": "Ga12 Zn60 O78", "side_Å": 12.43, "film's_density_g/cm³": 5.27}, "site": "cell 2, site 72 (GaZn2), an O that was chosen at random, apart from its cell's others", "charges": [{"charge": "+2", "start": {"vacant_O_site_in_the_perfect_film": {"its_metals_(and_how_many_O_each_has)": "Ga at 1.85 Å (4 O), Zn at 1.91 Å (4 O), Zn at 1.93 Å (4 O)", "Bader_charge_e": -1.29, "electron's_potential_energy_over_the_mean_at_O_eV": 0.21}}, "search": "11 relaxations at neighbouring places, 18 NEBs and 24 saddles", "hops": [{"hop": "the vacancy moves", "saddles_on_the_way": 2, "at_the_highest": "a rearrangement on the way", "film's_change": {"furthest_move": "O by 2.29 Å", "move_over_0.5_Å": "3 O and 3 Zn", "bonds_broken": "4 Zn–O", "bonds_made": "1 Ga–O and 2 Zn–O"}, "saddle": {"its_unstable_mode_moves_most": "O", "moving_O's_metals": "Ga at 1.76 Å (3 O), Zn at 1.92 Å (4 O)", "atoms_within_3.5_Å_of_the_moving_O_xyz": "O 0.00 0.00 0.00; Ga 1.40 0.35 1.01; Zn -0.40 -1.65 -0.90; Zn -1.67 0.53 1.97; Zn 0.95 0.26 -2.51; O 1.24 1.84 2.00; O -0.45 -1.09 -2.78; O 2.99 -0.43 0.78; O -1.79 2.30 1.44; Zn -0.11 3.06 1.27; O -2.31 -2.30 -0.93", "imaginary_wavenumber_cm⁻¹": 142}, "end": {"metals_about_the_emptied_site": "Zn4"}, "end_over_the_start_eV": {"r²SCAN": -1.11, "HSE06": -1.19, "DD-PBE0": -1.21, "HISS": -1.26, "HSE06, relaxed": -1.19}, "barrier_eV": {"r²SCAN": 0.24, "HSE06": 0.22, "DD-PBE0": 0.22, "HISS": 0.23, "HSE06, relaxed": 0.22}, "barrier's_range_across_methods": {"eV": 0.02, "percent_of_their_mean": 7}, "zero-point_change_eV": -0.01, "rates": {"100 °C": {"prefactor_THz": 12.0, "log10_of_the_rate_per_second": {"r²SCAN": 9.8, "HSE06": 10.1, "DD-PBE0": 10.0, "HISS": 10.0, "HSE06, relaxed": 10.0}, "range_in_decades": 0.2}, "250 °C": {"prefactor_THz": 12.0, "log10_of_the_rate_per_second": {"r²SCAN": 10.8, "HSE06": 10.9, "DD-PBE0": 10.9, "HISS": 10.9, "HSE06, relaxed": 10.9}, "range_in_decades": 0.2}, "400 °C": {"prefactor_THz": 12.0, "log10_of_the_rate_per_second": {"r²SCAN": 11.3, "HSE06": 11.4, "DD-PBE0": 11.4, "HISS": 11.4, "HSE06, relaxed": 11.4}, "range_in_decades": 0.1}}}, {"hop": "the vacancy moves", "saddles_on_the_way": 3, "at_the_highest": "a rearrangement on the way", "film's_change": {"furthest_move": "O by 1.98 Å", "move_over_0.5_Å": "2 O", "bonds_broken": "3 Zn–O", "bonds_made": "4 Zn–O"}, "saddle": {"its_unstable_mode_moves_most": "O", "moving_O's_metals": "Ga at 1.80 Å (3 O), Zn at 2.09 Å (4 O), Zn at 2.15 Å (4 O)", "atoms_within_3.5_Å_of_the_moving_O_xyz": "O 0.00 0.00 0.00; Ga -1.63 0.38 0.66; Zn 1.35 0.69 1.44; Zn 0.83 -0.90 -1.77; Zn 0.63 2.20 -1.11; Zn 0.15 -2.45 0.77; O 2.12 1.87 0.08; O 1.36 -2.47 -0.69; O -1.78 1.93 1.57; O -3.15 -0.38 0.24; O -0.48 -0.90 -3.06; O 0.46 1.04 3.05; O 2.92 -0.50 1.55; Zn 3.05 -1.37 -0.22; O 2.78 -0.42 -1.92", "imaginary_wavenumber_cm⁻¹": 138}, "end": {"metals_about_the_emptied_site": "GaZn3"}, "end_over_the_start_eV": {"r²SCAN": 0.08, "HSE06": 0.1, "DD-PBE0": 0.11, "HISS": 0.14, "HSE06, relaxed": 0.1}, "barrier_eV": {"r²SCAN": 0.25, "HSE06": 0.26, "DD-PBE0": 0.26, "HISS": 0.27, "HSE06, relaxed": 0.26}, "barrier's_range_across_methods": {"eV": 0.02, "percent_of_their_mean": 7}, "zero-point_change_eV": -0.02, "other_saddles_that_slow_it": [{"over_r²SCAN's_highest_eV": {"r²SCAN": -0.02, "HSE06": -0.04, "DD-PBE0": -0.04, "HISS": -0.04}, "imaginary_wavenumber_cm⁻¹": 142, "zero-point_change_eV": -0.01, "prefactor_THz": {"100 °C": 12.0, "250 °C": 12.0, "400 °C": 12.0}}, {"over_r²SCAN's_highest_eV": {"r²SCAN": -0.02, "HSE06": -0.01, "DD-PBE0": -0.01, "HISS": 0.0}, "imaginary_wavenumber_cm⁻¹": 89, "zero-point_change_eV": -0.02, "prefactor_THz": {"100 °C": 12.0, "250 °C": 11.0, "400 °C": 11.0}}], "rates": {"100 °C": {"prefactor_THz": 17.0, "log10_of_the_rate_per_second": {"r²SCAN": 9.4, "HSE06": 9.3, "DD-PBE0": 9.3, "HISS": 9.1, "HSE06, relaxed": 9.3}, "range_in_decades": 0.3}, "250 °C": {"prefactor_THz": 16.0, "log10_of_the_rate_per_second": {"r²SCAN": 10.3, "HSE06": 10.3, "DD-PBE0": 10.2, "HISS": 10.1, "HSE06, relaxed": 10.3}, "range_in_decades": 0.2}, "400 °C": {"prefactor_THz": 16.0, "log10_of_the_rate_per_second": {"r²SCAN": 10.8, "HSE06": 10.8, "DD-PBE0": 10.8, "HISS": 10.7, "HSE06, relaxed": 10.8}, "range_in_decades": 0.2}}, "notes": ["Its rates count the other saddles given too, while the barrier and the prefactor beside them are those of r²SCAN's highest alone. A height over it is from single points at both saddles, as the search left them, with spin tested only at a narrow gap. Relaxed HSE06 takes HSE06's."]}, {"hop": "the vacancy moves", "saddles_on_the_way": 1, "film's_change": {"furthest_move": "O by 1.51 Å", "move_over_0.5_Å": "2 O, 2 Ga and 1 Zn", "bonds_broken": "2 Zn–O", "bonds_made": "1 Ga–O"}, "saddle": {"its_unstable_mode_moves_most": "O", "moving_O's_metals": "Ga at 1.79 Å (4 O), Zn at 1.83 Å (3 O)", "atoms_within_3.5_Å_of_the_moving_O_xyz": "O 0.00 0.00 0.00; Ga -1.02 1.22 -0.83; Zn 1.58 -0.80 -0.48; Zn -2.36 -0.20 1.54; O -2.72 1.03 -0.07; Ga -0.77 -2.72 1.10; Zn 2.27 1.93 -0.77; O -1.20 -1.55 2.39; O -0.95 2.99 -0.02; O 2.73 -1.38 0.94; O -1.36 1.40 -2.58; O 2.34 -1.15 -2.17", "imaginary_wavenumber_cm⁻¹": 90}, "end": {"metals_about_the_emptied_site": "GaZn2"}, "end_over_the_start_eV": {"r²SCAN": 0.06, "HSE06": 0.1, "DD-PBE0": 0.1, "HISS": 0.07, "HSE06, relaxed": 0.1}, "barrier_eV": {"r²SCAN": 0.42, "HSE06": 0.46, "DD-PBE0": 0.47, "HISS": 0.52, "HSE06, relaxed": 0.46}, "barrier's_range_across_methods": {"eV": 0.1, "percent_of_their_mean": 21}, "zero-point_change_eV": -0.03, "rates": {"100 °C": {"prefactor_THz": 22.0, "log10_of_the_rate_per_second": {"r²SCAN": 7.7, "HSE06": 7.2, "DD-PBE0": 7.0, "HISS": 6.3, "HSE06, relaxed": 7.2}, "range_in_decades": 1.3}, "250 °C": {"prefactor_THz": 21.0, "log10_of_the_rate_per_second": {"r²SCAN": 9.3, "HSE06": 8.9, "DD-PBE0": 8.8, "HISS": 8.3, "HSE06, relaxed": 8.9}, "range_in_decades": 0.9}, "400 °C": {"prefactor_THz": 21.0, "log10_of_the_rate_per_second": {"r²SCAN": 10.2, "HSE06": 9.9, "DD-PBE0": 9.8, "HISS": 9.4, "HSE06, relaxed": 9.9}, "range_in_decades": 0.7}}}]}, {"charge": "0", "start": {"vacant_O_site_in_the_perfect_film": {"its_metals_(and_how_many_O_each_has)": "Ga at 1.85 Å (4 O), Zn at 1.91 Å (4 O), Zn at 1.93 Å (4 O)", "Bader_charge_e": -1.29, "electron's_potential_energy_over_the_mean_at_O_eV": 0.21}, "trapped_electrons": {"of_the_highest_filled_level": "Zn with 3 O has 10% (and gains 0.36 e), Zn with 3 O has 10% (and gains 0.33 e), Ga with 3 O has 10% (and gains 0.57 e)", "closest_of_those_metals": "Zn–Ga at 2.60 Å, against 3.05 in the perfect film"}}, "search": "12 relaxations at neighbouring places, 10 NEBs and 10 saddles", "ionising": "It can give electrons to the conduction band. In r²SCAN the lowest such way found has its top 1.51 eV over the start. That is only an upper bound, and has no rate, since the band lies well over its true edge at this k-point.", "hops": [{"hop": "the vacancy moves", "saddles_on_the_way": 1, "film's_change": {"furthest_move": "O by 2.15 Å", "move_over_0.5_Å": "2 O and 1 Ga", "bonds_broken": "3 Zn–O", "bonds_made": "1 Ga–O and 1 Zn–O"}, "saddle": {"its_unstable_mode_moves_most": "O", "moving_O's_metals": "Zn at 1.83 Å (4 O), Zn at 1.90 Å (3 O)", "atoms_within_3.5_Å_of_the_moving_O_xyz": "O 0.00 0.00 0.00; Zn -0.27 -1.69 0.64; Zn 1.67 0.57 -0.73; Ga 1.58 0.20 1.91; O 0.32 -1.02 2.56; O 0.93 1.32 -2.41; Zn -0.69 0.31 -2.82; O -2.40 -0.12 -1.85; O 2.55 -1.20 -1.32; Zn -2.64 1.52 -0.84; O -2.12 -2.51 0.63; Zn 1.11 -2.18 -2.35; Zn -2.60 -1.91 -1.14", "imaginary_wavenumber_cm⁻¹": 193}, "end": {"trapped_electrons": {"of_the_highest_filled_level": "Zn with 3 O has 19% (and gains 0.50 e), Zn with 3 O has 16% (and gains 0.40 e), Zn with 4 O has 5% (and gains 0.08 e)", "closest_of_those_metals": "Zn–Zn at 2.47 Å, against 3.27 in the perfect film"}, "metals_about_the_emptied_site": "Zn5"}, "end_over_the_start_eV": {"r²SCAN": 0.88, "HSE06": 0.97, "DD-PBE0": 1.04, "HISS": 1.19, "HSE06, relaxed": 0.96}, "barrier_eV": {"r²SCAN": 1.48, "HSE06": 1.59, "DD-PBE0": 1.67, "HISS": 1.88, "HSE06, relaxed": 1.59}, "barrier's_range_across_methods": {"eV": 0.4, "percent_of_their_mean": 24}, "zero-point_change_eV": -0.06, "rates": {"100 °C": {"prefactor_THz": 210.0, "log10_of_the_rate_per_second": {"r²SCAN": -5.7, "HSE06": -7.1, "DD-PBE0": -8.2, "HISS": -11.1, "HSE06, relaxed": -7.1}, "range_in_decades": 5.4}, "250 °C": {"prefactor_THz": 170.0, "log10_of_the_rate_per_second": {"r²SCAN": 0.0, "HSE06": -1.1, "DD-PBE0": -1.8, "HISS": -3.9, "HSE06, relaxed": -1.1}, "range_in_decades": 3.8}, "400 °C": {"prefactor_THz": 150.0, "log10_of_the_rate_per_second": {"r²SCAN": 3.1, "HSE06": 2.3, "DD-PBE0": 1.7, "HISS": 0.1, "HSE06, relaxed": 2.3}, "range_in_decades": 3.0}}, "notes": ["At the end, in r²SCAN, the highest filled level lies over the conduction edge or within 0.3 eV of it, so in a larger cell the band may take its electrons."]}]}], "note_on_the_runs": "A run of rough relaxations has up to four, with the time of all and the steps of the longest.", "run_times": ["rough r²SCAN relaxations of a search, in our DFT code, 6 runs (149 atoms): 248 to 578 s each on 4 vCPUs (AMD EPYC, Intel Xeon).", "rough r²SCAN bands, with their saddles and descents, in our DFT code, 27 runs (149 atoms): 403 to 2,911 s each on 4 vCPUs (AMD EPYC, Intel Xeon).", "rough r²SCAN bands, with their saddles and descents, in our DFT code (149 atoms): 303 s on 8 vCPUs (AMD EPYC).", "r²SCAN saddle search and single point, in our DFT code, 5 runs (149 atoms): 141 to 354 s each on 8 vCPUs (AMD EPYC, Intel Xeon).", "single points in HSE06, DD-PBE0, HISS, with the search for lower states, in our DFT code, 8 runs (149 atoms): 37 to 62 s each on one H100.", "HSE06 saddle search and single point, in our DFT code, 4 runs (149 atoms): 22 to 27 s each on one H100.", "r²SCAN relaxation and single point, in our DFT code, 4 runs (149 atoms): 133 to 216 s each on 8 vCPUs (AMD EPYC, Intel Xeon).", "HSE06 relaxation and single point, in our DFT code, 4 runs (149 atoms): 19 to 40 s each on one H100.", "the whole cell's rough r²SCAN force constants, by finite differences, in our DFT code, 8 runs (149 atoms): 134 to 169 s each on one H100.", "single points in r²SCAN, HSE06, DD-PBE0, HISS, with the search for lower states, in our DFT code, 4 runs (149 atoms): 39 to 63 s each on one H100."]}